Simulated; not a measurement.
{"series": "Wet etching by HF₂⁻, with no further water molecules: Si(OSiH₃)–OSiH₃, with OH or F on the centre", "what_changes": "the number of F groups on the centre", "about": "These values are gathered from the members' own records, and the series may have further members that aren't given here. A pair of members is compared in the methods that have both. The methods disagree on it if two put it in opposite orders, each by more than any stated margin, and it's otherwise too close to tell if one is within that margin. Signs are counted likewise. A percentage is null where the mean size is within the margin. Agreement between methods doesn't show that they're right.", "quantities": [{"quantity": "the free-energy barrier at 25 °C, in kJ/mol, as the largest rise from the separate reactants, their complex or an intermediate", "methods_and_checks": ["Each cluster is a free molecule, whose name gives the bond that breaks after a dash, or as atoms 1 and 2 of its SMILES, and one step's rate isn't a film's etch rate. The functionals' values are def2-TZVPD single points by PySCF 2.15.1, in SMD water unless another continuum is named, on B3LYP-D4's structures, which a learned potential proposed, and with B3LYP-D4's vibrations. Any CCSD(T) is Psi4 1.11's DLPNO, with MP2's correction to the basis limit and ωB97M-V's solvation. The separate reactants are the cluster alone, and the etchant with its waters, each at 1 mol/L but for water, which is pure. Every method's barrier is along the path whose top is the lowest found by ωB97M-V, though it may start from a minimum beside that path, and every method's highest free energy is on that same path, which needn't be the lowest by the other methods. These calculations missed their check against measurements. ωB97M-V's barriers are 13 kJ/mol (17%) off on average for molecules in water, and order 49 of 53 clearly different pairs rightly, but its differences are about as far off as the measured ones are large. Against films' etch rates it's 27 kJ/mol (30%) off for Si, Ge and their compounds, and 44 (54%) too low for metals' oxides. It orders only 24 of 35 clear pairs of films rightly, and wrongly makes nitride faster than silica in dilute HF, and Ge slower than Si in H₂O₂.", "The continuum alone hydrates a small ion too weakly, so with few waters the separate reactants lie too high, by tens of kJ/mol where there are none, and the levels above them are too low. The barrier can still be much higher, with so little water to carry a proton or hydrate the group that leaves."], "members": [{"member": "Si(OSiH₃)(OH)₂–OSiH₃", "note": "Associative.", "ωB97M-V": 36.7, "PBE0-D3(BJ)": 44.3, "r²SCAN-D4": 38.4, "LC-ωPBE-D3(BJ)": 41.3, "CCSD(T)": 38.7, "ωB97M-V in C-PCM": 38.0}, {"member": "Si(OSiH₃)F₂–OSiH₃", "note": "Associative.", "ωB97M-V": 67.9, "r²SCAN-D4": 62.1, "LC-ωPBE-D3(BJ)": 66.8, "ωB97M-V in C-PCM": 69.5}]}, {"quantity": "the path's highest free energy above the separate reactants at 25 °C, in kJ/mol", "methods_and_checks": ["Each cluster is a free molecule, whose name gives the bond that breaks after a dash, or as atoms 1 and 2 of its SMILES, and one step's rate isn't a film's etch rate. The functionals' values are def2-TZVPD single points by PySCF 2.15.1, in SMD water unless another continuum is named, on B3LYP-D4's structures, which a learned potential proposed, and with B3LYP-D4's vibrations. Any CCSD(T) is Psi4 1.11's DLPNO, with MP2's correction to the basis limit and ωB97M-V's solvation. The separate reactants are the cluster alone, and the etchant with its waters, each at 1 mol/L but for water, which is pure. Every method's barrier is along the path whose top is the lowest found by ωB97M-V, though it may start from a minimum beside that path, and every method's highest free energy is on that same path, which needn't be the lowest by the other methods. These calculations missed their check against measurements. ωB97M-V's barriers are 13 kJ/mol (17%) off on average for molecules in water, and order 49 of 53 clearly different pairs rightly, but its differences are about as far off as the measured ones are large. Against films' etch rates it's 27 kJ/mol (30%) off for Si, Ge and their compounds, and 44 (54%) too low for metals' oxides. It orders only 24 of 35 clear pairs of films rightly, and wrongly makes nitride faster than silica in dilute HF, and Ge slower than Si in H₂O₂.", "The continuum alone hydrates a small ion too weakly, so with few waters the separate reactants lie too high, by tens of kJ/mol where there are none, and the levels above them are too low. The barrier can still be much higher, with so little water to carry a proton or hydrate the group that leaves."], "members": [{"member": "Si(OSiH₃)(OH)₂–OSiH₃", "ωB97M-V": 31.5, "PBE0-D3(BJ)": 37.6, "r²SCAN-D4": 25.2, "LC-ωPBE-D3(BJ)": 41.3, "CCSD(T)": 34.8, "ωB97M-V in C-PCM": 33.3}, {"member": "Si(OSiH₃)F₂–OSiH₃", "ωB97M-V": 54.1, "r²SCAN-D4": 48.8, "LC-ωPBE-D3(BJ)": 65.2, "ωB97M-V in C-PCM": 59.5}]}]}